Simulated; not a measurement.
{"formula": "Li2MnPoO6", "space_group": "Pnn2", "property": "orbital make-up of the electronic states", "method": {"name": "r²SCAN, with Löwdin's projections of the states", "program": "our DFT code", "known_error": "In our tests on 61 crystals, our DFT code and VASP agreed within 0.05 eV on a centre and 1 point on a share nine times in ten, but another choice of orbitals often changes a share by 10 to 60% of itself, and typically moves a centre by 0.1 eV, or by 0.3 for an early metal's d and 0.7 for a metal's p."}, "notes": ["Our DFT code projects the states on free atoms' orbitals, made orthogonal by Löwdin's method, and our own script averages over energy, so counts and shares are approximate.", "A shell's centre is the mean energy of the middle 80% of its filled states, over all its element's atoms, and its marks are the means around their 10% and 90% points. Its count includes its share of the bonds, so a formally empty shell has one too.", "What a shell has below the lowest energy that is counted, as in the 2s bands of N, O and F, is left out, so its count can be short.", "Energies are from the valence-band top, and states are counted down to −12 eV. A shell may have gaps between its marks, so its centre is a mean and needn't be a level. Weight in a distant band can pull a mark far out, and the centre too.", "The shares of the highest filled and the lowest empty state are means over any states that are degenerate with them. Those within 0.3 eV can differ, since a flatter band nearby can outweigh that state.", "The rest of the states lies in shells that aren't named, such as most elements' outer s, or in no orbital, as between the atoms. Most metals' empty p shells aren't projected on, so their neighbours' counts and shares take in part of that weight.", "These states are calculated without spin–orbit coupling, which would split Po 6p.", "The remaining notes are on the crystal's structure and ground state.", "Nearly all the compounds of Po from which the hull is built are copies of like elements' compounds, so a missing competing phase is likelier than usual.", "r²SCAN can choose the wrong magnetic order, or give one to a crystal that really has none."], "caution": "The crystal's structure or ground state is in some doubt; see the notes after the results.", "structure": {"cell": {"a": 4.888, "b": 5.126, "c": 8.425}, "sites": [["Li", "2a", 0, 0, 0], ["Li", "2b", 0, 0.5, 0.3851], ["Mn", "2a", 0, 0, 0.5958], ["Po", "2b", 0, 0.5, 0.7858], ["O", "4c", 0.2044, 0.3092, 0.6015], ["O", "4c", 0.2081, 0.8424, 0.7619], ["O", "4c", 0.2347, 0.8358, 0.4437]], "relaxed_in": "r²SCAN", "starting_structure": "a guess, made by putting other elements into another crystal's structure, with its cell estimated from like compounds, by learned potentials and a fit to DFT's volumes"}, "values": {"filled_shells": {"Mn 3d": {"electrons_per_atom": 4.8, "centre_eV": -2.9, "lower_mark_eV": -5.1, "upper_mark_eV": -0.4}, "Po 6p": {"electrons_per_atom": 1.3, "centre_eV": -4.83, "lower_mark_eV": -5.6, "upper_mark_eV": -2.2}, "O 2p": {"electrons_per_atom": 5.0, "centre_eV": -2.29, "lower_mark_eV": -5.0, "upper_mark_eV": -0.5}}, "shares_within_0.3_eV_of_the_valence_band_top_percent": {"O 2p": 80, "Mn 3d": 18, "the rest": 2}, "shares_within_0.3_eV_of_the_conduction_band_bottom_percent": {"O 2p": 54, "Mn 3d": 24, "Po 6p": 1, "the rest": 22}, "shares_of_the_highest_filled_state_percent": {"O 2p": 98, "Mn 3d": 1, "the rest": 1}, "shares_of_the_lowest_empty_state_percent": {"O 2p": 52, "Mn 3d": 25, "Po 6p": 1, "the rest": 22}}, "ground_state": {"method": "r²SCAN", "program": "our DFT code", "energy_above_hull_meV_per_atom": 97, "magnetic_order": "antiferromagnetic"}, "notes_on_the_results": {"notes": ["The remaining notes are on the crystal's structure and ground state.", "Without a U, the gap in r²SCAN of a compound with moments on an open d shell can be several times too narrow."]}, "run_times": {"this_property": ["Our DFT code, r²SCAN single point with density of states (40 atoms, 4×4×4 k-mesh, 9×9×9 k-mesh for the density of states, spin-polarised): 3.8 min on 16 vCPUs (Intel Xeon)."]}}